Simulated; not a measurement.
{"formula": "Ga2SbTe4", "space_group": "P4/nnc", "property": "band gap", "method": {"name": "HSE06, without phonons or spin–orbit coupling, but for the values that name the coupling", "program": "dft", "known_error": "In our tests on 150 semiconductors to which it gave 1 to 4 eV, HSE06 missed the measured gap by 0.3 eV on average, and was up to about 1 eV too narrow in ionic ones."}, "notes": ["The change that spin–orbit coupling makes to the gap is from HSE06 made self-consistent with it.", "In our tests on 16 gaps under 4 eV, HSE06 with the coupling was 0.2 eV narrower than measured on average, and it can be 1 eV narrower in an ionic crystal."], "structure": {"origin_choice": 2, "cell": {"a": 8.197, "c": 13.429}, "sites": [["Ga", "4c", 0.25, 0.75, 0.75], ["Ga", "4d", 0.25, 0.75, 0], ["Sb", "4e", 0.25, 0.25, 0.1361], ["Te", "16k", 0.0677, 0.5817, 0.126]], "relaxed_in": "r²SCAN+rVV10", "starting_structure": "a guess, made by putting other elements into another crystal's structure, and relaxing or resizing it with learned potentials"}, "values": {"band_gap_eV": 1.29, "gap_type": "indirect", "valence_top_at": "M", "conduction_bottom_at": "A", "least_direct_gap_eV": 1.39, "least_direct_gap_at": "A", "band_gap_with_spin_orbit_eV": 1.22, "gap_type_with_spin_orbit": "indirect, but nearly direct", "least_direct_gap_with_spin_orbit_eV": 1.25}, "ground_state": {"method": "r²SCAN+rVV10", "program": "dft", "energy_above_hull_meV_per_atom": 3, "band_gap_eV": 0.95, "band_gap_with_spin_orbit_eV": 0.9, "magnetic_order": "none"}, "notes_on_the_results": {"notes": ["At their nearest, the two edges' k-points lie 0.23 Å⁻¹ apart."]}, "run_times": {"this_property": ["HSE06 single point with band energies (28 atoms, 18 k-points, bands at 4 k-points): 66 s on 32 vCPUs (Intel Xeon).", "HSE06 single point with band energies (28 atoms, 4 k-points, bands at 1 k-point): 20 s on 16 vCPUs (Intel Xeon).", "HSE06+SOC single point with band energies (28 atoms, 4 k-points, bands at 1 k-point): 2.5 min on 32 vCPUs (Intel Xeon).", "Together these used 2.0 vCPU-hours."]}}